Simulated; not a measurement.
{"reaction": "ZrF4 + HCl → ZrClF3 + HF", "what": "Protolysis in the gas: the Cl of HCl takes the place of F on Zr, and that leaves with its H.", "about": "One reaction of two uncharged molecules in the gas. The first is a precursor for atomic layer or chemical vapour deposition, a fragment of one or the product of its earlier exchanges, and the other a co-reactant, etchant, by-product or radical that it may meet. Such reactions run where doses overlap, and are only analogues of those on a surface. The reaction was listed by rule, so the same pair may react faster in another way, and its molecules may never have been made. Each is taken as a monomer, though some, such as BH3 and many of Al's, dimerise. Formulas show which atoms are joined, and no multiple bonds.", "method": {"program": "PySCF 2.15.1, in Gaussian basis sets with density fitting. Elements beyond Kr have scalar-relativistic core potentials, and lighter ones no relativity.", "search": "The learned potential OrbMol-v2 searched each molecule's shapes, conformers and spins. It sought the path from random guesses with the bonds half made, and by drawing the free molecules together, and followed each saddle down on both sides. Isomers of one complex are taken to interconvert freely.", "structures": "The lowest few forms of each molecule and the lowest path's saddles were relaxed in ωB97X-D3(BJ), in def2-TZVP with def2-SVP on C and H. So were that path's intermediates, and the reactants' complex and the deepest one where the potential binds them by over 34 kJ/mol, in one whole spin. That functional also gave the harmonic vibrations (by finite differences), the dipoles, the Mayer bond orders and the Hirshfeld charges, whose free atoms are spherical, spin-restricted Hartree–Fock ones.", "energies": "Single points on those structures in def2-TZVPD, with no counterpoise correction. ωB97M-V is the main method, and each molecule has the spin that is lowest in it. Open shells are unrestricted, and so is a singlet saddle, pair's complex or molecule with a partly filled d shell, where ωB97X-D3(BJ) finds that lower. Those states were tested for stability only in that functional, from which the others start. The d⁰ molecules of Cr, Ru and Os were tested too, unless a doubt says otherwise, but are taken as open shells only where all four functionals prefer that by 8 kJ/mol or more, since exact exchange favours it. Other singlet molecules are restricted and untested. r²SCAN has no exact exchange, and usually puts barriers too low. Spin–orbit coupling is left out, but for the levels of free O, OH and halogen atoms, which are from separate first-order PBE0 runs in our DFT code.", "CCSD(T)": "On restricted Hartree–Fock orbitals with a frozen core, in def2-TZVPP, plus MP2's change on going to def2-QZVPP. It isn't extrapolated to a complete basis. Transition metals' outer s and p shells, and the d shells of Ga to Br and In to I, are correlated in these valence bases with no counterpoise correction, which overbinds their saddles and complexes (by up to 26 kJ/mol, or 39%, in a few tests in MP2).", "thermal_terms": "Ideal gases at 1 bar, of rigid rotors with unscaled harmonic vibrations, each in one conformer. The entropy of modes under about 100 cm⁻¹ is damped by Grimme's formula. All the methods share these terms.", "rates": "Transition-state theory from the free reactants over each saddle, with Eckart's tunnelling. That is in series with their meeting, as hard spheres 5 Å across, and with the products' parting, by detailed balance with such a meeting (or for a single product, with its falling apart at kT/h). They're forward rates, in the limit of high pressure, with any complex in a steady state. An error of 10 kJ/mol changes one eightfold at 300 °C. The shared entropies' error can be tenfold too, and isn't in the spread."}, "known_errors": ["Against measurements on small molecules, ωB97M-V missed three of our five marks. Its reaction enthalpies are off by 7 kJ/mol on average (8%) in 27 cases with no transition metal, which passed, and by 20 (24%) in 14 with one, which missed. Its 16 rates of abstraction are off threefold on average, which passed. Its 12 other rates are off twentyfold, and their changes between like cases by 106%, which missed. The worst are its only two of transition metals: Ti(NMe2)4 with NH3 is ten million times too slow, for no known reason, and Fe(CO)4 with H2, which changes spin, 20,000 times too fast. Its 20 activation energies are off by 7 kJ/mol (42%), which missed. In that order CCSD(T), which lacks that Ti case, is off by 6%, 16%, elevenfold, eightfold and 21%. Four more cases have no calculated rate. Nearly all the rates are of silanes and germanes, and none is of Mo, W, Ru, Rh or Ir, nor of an exchange between centres, a silylation, an addition to an oxo or a transfer of O.", "In 47 random cases with a rate, most of them small, a separate search from other random starts gave one over ten times higher in 1 (2%), by 300,000 times, and over ten times lower in 2.", "DFT refines only the potential's lowest saddle for a stage, unless that fails. "], "molecules": {"ZrF4": {"spin": "singlet", "reacting_bonds": ["Zr–F 1.90 Å, order 0.92"], "charges_e": ["Zr +1.06"], "dipole_D": 0.01, "symmetry_number": 12}, "HCl": {"spin": "singlet", "reacting_bonds": ["H–Cl 1.28 Å, order 0.99"], "dipole_D": 1.26, "symmetry_number": 1}, "ZrClF3": {"spin": "singlet", "reacting_bonds": ["Zr–Cl 2.34 Å, order 1.04"], "charges_e": ["Zr +0.96"], "dipole_D": 0.17, "symmetry_number": 3}, "HF": {"spin": "singlet", "reacting_bonds": ["H–F 0.93 Å, order 0.97"], "dipole_D": 1.9, "symmetry_number": 1}}, "reaction_enthalpy_at_298_K_kJ_mol": {"ωB97M-V": 25.5, "PW6B95-D3(BJ)": 22.0, "PBE0-D3(BJ)": 19.5, "r²SCAN-D4": 25.0, "CCSD(T)": 21.6, "range": "6.0 kJ/mol, 26% of their mean size", "signs": "agree"}, "of_which_zero_point_kJ_mol": 4.6, "reaction_entropy_at_298_K_J_mol_K": 9.6, "ωB97M-V_reaction_free_energy_at_1_bar_kJ_mol": {"100 °C": 22.0, "200 °C": 21.1, "300 °C": 20.3, "400 °C": 19.4}, "paths": [{"whole_spin": "singlet", "tries": 192, "path": "The lowest found. A lower one may exist.", "stages": [{"saddle_between": "the reactants' complex and the products' complex, by descents in DFT", "imaginary_mode_cm-1": "448i", "enthalpy_over_the_free_reactants_at_298_K_kJ_mol": {"ωB97M-V": 13.0, "PW6B95-D3(BJ)": 15.6, "PBE0-D3(BJ)": 7.2, "r²SCAN-D4": -0.7, "CCSD(T)": 12.9, "range": "16.3 kJ/mol, 165% of their mean size", "signs": "too near zero to tell"}, "of_which_zero_point_kJ_mol": 1.3, "entropy_at_298_K_J_mol_K": -128.1, "parting": ["Zr–F 2.11 Å, order 0.49", "H–Cl 1.50 Å, order 0.55"], "forming": ["Zr–Cl 2.65 Å, order 0.51", "H–F 1.21 Å, order 0.37"], "charge_on_the_first_reactants_atoms_e": -0.03, "structure_Å": "Zr 0.00 0.00 0.00; F -0.41 -1.43 1.16; F 1.46 1.01 0.65; F 0.77 -0.88 -1.49; F -1.46 0.80 -1.30; Cl -1.76 1.62 1.14; H -1.90 1.37 -0.34"}], "lowest_complexes_found": [{"what": "the products' complex", "enthalpy_over_the_free_reactants_at_298_K_kJ_mol": {"ωB97M-V": -11.5, "PW6B95-D3(BJ)": -10.6, "PBE0-D3(BJ)": -12.5, "r²SCAN-D4": -14.1, "range": "3.5 kJ/mol, 29% of their mean size", "signs": "agree"}, "entropy_at_298_K_J_mol_K": -111.1, "parting": ["Zr–F 2.46 Å, order 0.20", "H–Cl 2.32 Å, order 0.07"], "forming": ["Zr–Cl 2.40 Å, order 0.88", "H–F 0.95 Å, order 0.89"], "charge_on_the_first_reactants_atoms_e": -0.01}]}], "rates": {"°C": [100, 200, 300, 400], "log10_rate_constant_cm3_per_molecule_and_s": {"ωB97M-V": [-15.0, -14.5, -14.1, -13.8], "PW6B95-D3(BJ)": [-15.3, -14.7, -14.3, -14.0], "PBE0-D3(BJ)": [-14.2, -13.8, -13.6, -13.4], "r²SCAN-D4": [-13.1, -13.0, -12.9, -12.8], "CCSD(T)": [-15.0, -14.5, -14.1, -13.8], "range": [2.2, 1.7, 1.4, 1.2]}, "ωB97M-V_log10_chance_per_collision": [-5.6, -5.1, -4.8, -4.6], "ωB97M-V_limited_at_300_°C_by": "a saddle", "ωB97M-V_tunnelling_factor_at_the_highest_saddle": [1.0, 1.0, 1.0, 1.0]}, "run_times": ["search over shapes, conformers and spins, with the learned potential OrbMol-v2, 4 runs (2 to 5 atoms): 10 to 18 s each on 4 vCPUs (AMD EPYC).", "ωB97X-D3(BJ) relaxations and vibrations, and single points in four functionals, in PySCF, 2 runs (5 atoms): 78 to 95 s each on 8 vCPUs (AMD EPYC).", "ωB97X-D3(BJ) relaxations and vibrations, and single points in four functionals, in PySCF, 2 runs (2 atoms): 8 to 10 s each on 4 vCPUs (AMD EPYC).", "search for a reaction's path, with the learned potential OrbMol-v2, 2 runs (7 atoms): 181 to 207 s each on 16 vCPUs (AMD EPYC).", "ωB97X-D3(BJ) saddle search and vibrations, and single points in four functionals, in PySCF (7 atoms): 497 s on 8 vCPUs (AMD EPYC).", "ωB97X-D3(BJ) relaxation of a complex, its vibrations, and single points in four functionals, in PySCF (7 atoms): 239 s on 8 vCPUs (AMD EPYC).", "CCSD(T) in a triple-zeta basis, and MP2 in that and a quadruple-zeta one, in PySCF, 3 runs (5 to 7 atoms): 151 to 978 s each on 8 vCPUs (AMD EPYC, Intel Xeon).", "CCSD(T) in a triple-zeta basis, and MP2 in that and a quadruple-zeta one, in PySCF, 2 runs (2 atoms): 4 s each on 4 vCPUs (AMD EPYC)."]}